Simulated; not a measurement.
{"material": "P6₃/mmc Al₅C₃N(0001) on R-3 MgTiO₃(0001)", "family": "junctions of semiconductors and insulators", "design": {"substrate": "MgTiO3", "film": "Al5C3N", "fit": 1}, "method": "One abrupt interface between two stoichiometric slabs in vacuum, at 0 K, with the film strained to the substrate. Each crystal was relaxed beforehand in r²SCAN+rVV10 in VASP. The learned potential PET-MAD ranked its faces and endings, and with D3 chose the arrangement, and but for a ferromagnet set the film's thinning and inner displacements and each slab's far face, which DFT holds as they are. r²SCAN+rVV10 in our DFT code (PAW, 480 eV, dipole correction) relaxed up to 6 Å on each side of the interface, and the same atoms of each slab alone, for up to three pairs of endings. The values are those of the pair with the highest work of separation less what its two cuts cost in the potential. Band edges are those of the unstrained bulk crystals in HSE06, plus any spin–orbit shift from r²SCAN in VASP, lined up by the atoms' potentials in each slab's middle, and followed to the interface along any field there.", "check_against_measurements": {"summary": "The valence offsets were compared with published measurements on 103 pairs, whatever face was measured, and the conduction offsets on 40, many of them derived from measured gaps. They were 0.91 and 0.93 eV off (root mean square). Half of the valence offsets were within 0.38 eV, but 19 missed by over 1 eV, and the worst by 3.9 eV. Sorted afterwards, those with a face that is said to be made neutral by a partly filled plane, or with a warning of a field, did no better than predicting no change, and those with a gap of over 6 eV were about 1.2 eV off. The work and the dipole are unchecked. About a fifth of the library was added after this comparison: most of its magnets, ordered alloys and semimetals, every crystal of over 24 atoms, and those with Pr, Nd or a noble gas.", "properties": {"valence offset": {"bar": "missed, with a mean error in a change of 0.92 eV, against a bar of 0.35 and 1.76 for predicting no change", "least_change_taken_as_resolved": "0.95 eV"}, "conduction offset": {"bar": "missed, with a mean error in a change of 0.70 eV, against a bar of 0.35 and 1.42 for predicting no change", "least_change_taken_as_resolved": "0.95 eV"}}}, "known_limit": "Where a line on other endings gives only their values, their warnings weren't printed. Such an ending may have a field, charge in its bands, next to no gap or rearranged atoms, as about half of those in a test of junctions did. Our DFT code often warns that a k-mesh, which is shifted off Γ, lacks the crystal's symmetry. For 107 bulk crystals with that warning, the HSE06 gaps were within 0.1 eV of VASP's. Its effect on the slabs is untested.", "warnings": ["Nothing tests whether the two crystals would react, or whether this interface could be grown. Other faces, endings or oxygen contents can give very different values."], "substrate": {"formula": "MgTiO3", "space_group": "R-3", "lattice_lengths_A": [5.045, 5.045, 13.805], "face": "(0001)", "cells_in_the_ending": 1, "outer_planes_before_relaxing": "Mg, O₃ at 0.9 Å, Ti at 1.7 Å, Ti at 2.3 Å", "hse06_gap_eV": 5.27, "spin_orbit_coupling_included": false, "bare_ionisation_energy_eV": 6.84, "bare_electron_affinity_eV": 1.57}, "film": {"formula": "Al5C3N", "space_group": "P6_3/mmc", "lattice_lengths_A": [3.322, 3.322, 20.757], "face": "(0001)", "cells_in_the_ending": 1, "outer_planes_before_relaxing": "AlC, Al at 2.2 Å", "hse06_gap_eV": 2.3, "spin_orbit_coupling_included": false, "bare_ionisation_energy_eV": 4.76, "bare_electron_affinity_eV": 2.46}, "fit": "7 cells of Al₅C₃N(0001) on 3 of MgTiO₃(0001), with [41-50] along [10-10], in 66.1 Å² and 246 atoms; the film is strained by −0.6% and −0.6% in the plane and +0.4% along its normal", "values": {"valence_offset_eV": 2.93, "conduction_offset_eV": -0.04, "work_of_separation_J_per_m2": 0.92, "shortest_distance_across_A": 2.05, "interface_dipole_eV": 0.85, "alignment": "between types I and II, as the two conduction edges are nearly level"}, "standard_errors": {}, "definitions": {"valence_offset_eV": "The film's valence edge less the substrate's.", "conduction_offset_eV": "The film's conduction edge less the substrate's.", "work_of_separation_J_per_m2": "The energy to part the interface into two relaxed slabs, with the film still strained.", "shortest_distance_across_A": "The shortest distance between an atom of the substrate and one of the film.", "interface_dipole_eV": "How far joining raises the film's levels against the substrate's, from where a common vacuum level puts them."}, "search": ["the learned potential PET-MAD, with D3's dispersion, relaxed 64 placings of 2 pairs of endings, and has a work of separation of 0.98 J/m² for this one", "MgTiO₃ ends, before relaxing and in one cell of its face, in Mg, O₃ at 0.9 Å, Ti at 1.7 Å, Ti at 2.3 Å", "Al₅C₃N ends, before relaxing and in one cell of its face, in AlC, Al at 2.2 Å"], "other_endings": ["in the same DFT with Al₅C₃N ending in AlN, AlC at 2.1 Å, which ranks 0.10 J/m² behind: valence offset +2.95 eV, conduction offset −0.01 eV, dipole +1.31 eV and work of separation 0.83 J/m²"], "bonding": "shortest distance across 2.05 Å (Al–O, the film's atom first); contacts within 1.17 times their covalent radii and 0.7 Å of both atoms' shortest: Al–O 4.5 per nm² at 2.05 Å, C–Mg 4.5 per nm² at 2.35 Å, Al–Mg 4.5 per nm² at 2.67 Å", "structure": {"cell_A": [[0.0, 8.738, 0.0], [-7.567, -4.369, 0.0], [0.0, 0.0, 51.2]], "symbols": "Mg O O O Ti Ti O O O Mg Mg O O O Ti Ti O O O Mg Mg O O O Ti Ti O O O Mg Mg O O O Ti Ti O O O Mg Mg O O O Ti Ti O O O Mg Mg O O O Ti Ti O O O Mg Mg O O O Ti Ti O O O Mg Mg O O O Ti Ti O O O Mg Mg O O O Ti Ti O O O Mg Mg O O O Ti Ti O O O Mg Mg O O O Ti Ti O O O Mg Mg O O O Ti Ti O O O Mg Al N Al C Al C Al C Al Al N Al C Al C Al C Al Al N Al C Al C Al C Al Al N Al C Al C Al C Al Al N Al C Al C Al C Al Al N Al C Al C Al C Al Al N Al C Al C Al C Al Al N Al C Al C Al C Al Al N Al C Al C Al C Al Al N Al C Al C Al C Al Al N Al C Al C Al C Al Al N Al C Al C Al C Al Al N Al C Al C Al C Al Al N Al C Al C Al C Al", "substrate_atoms": 120, "positions_from_the_learned_potential_A": [[-5.05, -0.0, 6.7], [-3.41, 2.73, 7.04], [-0.98, 1.59, 7.03], [-3.18, 0.05, 7.03], [-5.05, 2.91, 7.86], [-2.53, 1.46, 8.37], [-4.2, 1.59, 9.23], [-6.61, 2.84, 9.23], [-4.32, 4.31, 9.23], [-2.52, 4.37, 10.18], [-5.04, 2.91, 10.72], [-0.84, 1.29, 11.65], [-3.51, 0.08, 11.65], [-3.22, 2.99, 11.65], [-2.52, 1.46, 12.45], [-2.52, 4.37, 13.06], [-1.68, 0.17, 13.87], [-4.06, 1.37, 13.87], [-1.83, 2.83, 13.87], [-5.04, 2.91, 14.76], [-2.52, 1.46, 15.35], [-5.89, 4.2, 16.25], [-3.51, 3.0, 16.25], [-5.74, 1.54, 16.25], [-5.04, 0.0, 17.05], [-5.04, 2.91, 17.67], [-6.73, 3.08, 18.47], [-4.06, 4.28, 18.47], [-4.35, 1.37, 18.47], [-2.52, 1.47, 19.33], [-5.04, -0.01, 19.93], [-3.37, 2.74, 20.79], [-1.01, 1.52, 20.86], [-3.27, -0.01, 21.01], [-5.04, 2.91, 21.71], [-2.53, 1.59, 22.21], [-4.18, 1.67, 22.98], [-6.55, 2.79, 22.98], [-4.39, 4.28, 22.98], [-2.59, 4.55, 23.58], [-0.0, -0.0, 6.7], [-5.94, -1.64, 7.04], [-3.5, 5.96, 7.03], [-5.71, 4.42, 7.03], [-0.0, 2.91, 7.86], [-5.05, -2.91, 8.37], [-6.72, -2.78, 9.23], [-1.57, 2.84, 9.23], [-6.85, -0.06, 9.23], [-5.05, 0.0, 10.18], [-0.0, 2.91, 10.72], [-3.36, 5.66, 11.65], [-6.03, 4.45, 11.65], [-5.74, -1.37, 11.65], [-5.04, 5.82, 12.45], [-5.04, -0.0, 13.06], [-4.2, 4.53, 13.87], [-6.58, -3.0, 13.87], [-4.35, -1.54, 13.87], [-0.0, 2.91, 14.76], [-5.04, 5.82, 15.35], [-0.84, 4.2, 16.25], [-6.03, -1.37, 16.25], [-0.7, 1.54, 16.25], [-7.57, 4.37, 17.05], [-0.0, 2.91, 17.67], [-1.68, 3.08, 18.47], [-6.58, -0.08, 18.47], [-6.87, -2.99, 18.47], [-5.06, -2.91, 19.33], [-0.01, 0.0, 19.94], [-5.86, -1.63, 20.85], [-3.4, 5.92, 21.01], [-5.73, 4.45, 20.79], [-7.57, -1.45, 21.7], [-5.16, 5.75, 22.21], [-6.83, -2.87, 22.93], [-1.59, 2.98, 22.93], [-6.71, -0.11, 22.93], [-4.85, -0.03, 23.58], [-2.53, 4.37, 6.7], [-0.89, 7.1, 7.04], [-6.02, 1.59, 7.03], [-0.66, 4.42, 7.03], [-2.53, -1.46, 7.86], [-0.0, 5.82, 8.37], [-1.67, 5.96, 9.23], [-4.09, -1.53, 9.23], [-1.8, -0.06, 9.23], [-0.0, 0.0, 10.18], [-2.52, -1.46, 10.72], [-5.89, 1.29, 11.65], [-0.98, 4.45, 11.65], [-0.7, 7.36, 11.65], [-7.57, 1.46, 12.45], [-0.0, 8.74, 13.06], [-6.73, 0.17, 13.87], [-1.54, 5.74, 13.87], [-6.87, 2.83, 13.87], [-2.52, 7.28, 14.76], [-7.57, 1.46, 15.35], [-3.36, -0.17, 16.25], [-0.98, 7.37, 16.25], [-3.22, 5.91, 16.25], [-2.52, 4.37, 17.05], [-2.52, 7.28, 17.67], [-4.2, -1.29, 18.47], [-1.54, -0.08, 18.47], [-1.83, 5.74, 18.47], [-7.56, 1.45, 19.33], [-2.52, 4.38, 19.93], [-0.9, 7.2, 21.01], [-6.03, 1.55, 20.8], [-0.7, 4.48, 20.86], [-2.52, -1.46, 21.87], [-7.44, 1.4, 22.21], [-1.39, 6.07, 23.37], [-4.13, -1.82, 23.36], [-2.03, 0.13, 23.37], [-0.12, 8.59, 23.58], [-7.21, 0.42, 44.36], [-1.08, 6.03, 44.5], [-1.08, 6.03, 42.46], [-7.21, 0.42, 42.13], [-7.21, 0.42, 40.22], [-1.09, 6.03, 39.23], [-6.85, 2.29, 38.24], [-6.85, 2.29, 36.32], [-1.09, 6.04, 36.02], [-6.85, 2.29, 34.02], [-1.09, 6.04, 34.02], [-1.09, 6.04, 32.02], [-6.85, 2.29, 31.72], [-6.9, 2.29, 29.81], [-1.11, 6.05, 28.8], [-7.3, 0.41, 27.83], [-7.26, 0.43, 25.91], [-1.06, 6.07, 25.34], [-6.13, -2.7, 44.36], [-7.57, -1.45, 44.5], [-0.0, 2.91, 42.46], [-6.13, -2.7, 42.13], [-6.13, -2.7, 40.22], [-0.0, 2.91, 39.23], [-5.77, -0.83, 38.24], [-5.77, -0.83, 36.32], [-0.0, 2.91, 36.02], [-5.77, -0.83, 34.02], [-0.01, 2.91, 34.02], [-0.0, 2.92, 32.02], [-5.77, -0.83, 31.72], [-5.77, -0.8, 29.81], [-0.0, 2.91, 28.85], [-6.08, -2.62, 27.83], [-6.09, -2.67, 25.91], [-0.0, 2.91, 25.62], [-3.96, -0.21, 44.36], [-5.4, 1.04, 44.5], [-5.41, 1.04, 42.46], [-3.96, -0.21, 42.13], [-3.97, -0.21, 40.22], [-5.41, 1.04, 39.23], [-3.61, 1.67, 38.24], [-3.61, 1.67, 36.32], [-5.41, 1.04, 36.02], [-3.61, 1.67, 34.02], [-5.41, 1.04, 34.02], [-5.41, 1.04, 32.02], [-3.61, 1.67, 31.72], [-3.59, 1.62, 29.81], [-5.42, 1.02, 28.83], [-3.94, -0.25, 27.75], [-4.02, -0.2, 25.79], [-5.48, 1.1, 25.93], [-5.04, 2.91, 44.36], [-6.49, 4.16, 44.5], [-6.49, 4.16, 42.46], [-5.05, 2.91, 42.13], [-5.05, 2.91, 40.22], [-6.49, 4.16, 39.23], [-4.69, 4.79, 38.24], [-4.69, 4.79, 36.32], [-6.49, 4.16, 36.02], [-4.69, 4.79, 34.02], [-6.49, 4.16, 34.02], [-6.49, 4.16, 32.02], [-4.69, 4.79, 31.72], [-4.66, 4.83, 29.81], [-6.5, 4.18, 28.83], [-5.05, 2.91, 28.0], [-5.05, 2.91, 26.14], [-6.4, 4.19, 25.93], [-2.88, 5.41, 44.36], [-4.32, -2.08, 44.5], [-4.32, -2.08, 42.46], [-2.88, 5.41, 42.13], [-2.89, 5.41, 40.22], [-4.33, -2.08, 39.23], [-2.53, -1.46, 38.24], [-2.53, -1.45, 36.32], [-4.33, -2.08, 36.02], [-2.53, -1.45, 34.02], [-4.33, -2.08, 34.02], [-4.33, -2.08, 32.02], [-2.53, -1.45, 31.72], [-2.53, -1.46, 29.8], [-4.3, -2.07, 28.8], [-2.86, 5.45, 27.75], [-2.86, 5.36, 25.79], [-4.3, -2.12, 25.34], [-0.72, 7.91, 44.36], [-2.16, 0.42, 44.5], [-2.16, 0.42, 42.46], [-0.72, 7.91, 42.13], [-0.73, 7.91, 40.22], [-2.17, 0.42, 39.23], [-0.37, 1.04, 38.24], [-0.36, 1.04, 36.32], [-2.17, 0.42, 36.02], [-0.37, 1.04, 34.02], [-2.17, 0.42, 34.02], [-2.17, 0.42, 32.02], [-0.37, 1.04, 31.72], [-0.34, 1.02, 29.81], [-2.17, 0.39, 28.8], [-0.77, 7.9, 27.75], [-0.69, 7.95, 25.8], [-2.21, 0.42, 25.34], [-1.8, 2.29, 44.36], [-3.24, 3.54, 44.5], [-3.24, 3.54, 42.46], [-1.8, 2.29, 42.13], [-1.81, 2.29, 40.22], [-3.25, 3.54, 39.23], [-1.45, 4.16, 38.24], [-1.45, 4.16, 36.32], [-3.25, 3.54, 36.02], [-1.45, 4.16, 34.02], [-3.25, 3.54, 34.02], [-3.25, 3.54, 32.02], [-1.45, 4.16, 31.72], [-1.47, 4.15, 29.81], [-3.22, 3.54, 28.83], [-1.76, 2.21, 27.83], [-1.79, 2.24, 25.91], [-3.26, 3.45, 25.93]], "relaxed_positions_A": [[-5.05, -0.0, 6.7], [-3.41, 2.73, 7.04], [-0.98, 1.59, 7.03], [-3.18, 0.05, 7.03], [-5.05, 2.91, 7.86], [-2.53, 1.46, 8.37], [-4.2, 1.59, 9.23], [-6.61, 2.84, 9.23], [-4.32, 4.31, 9.23], [-2.52, 4.37, 10.18], [-5.04, 2.91, 10.72], [-0.84, 1.29, 11.65], [-3.51, 0.08, 11.65], [-3.22, 2.99, 11.65], [-2.52, 1.46, 12.45], [-2.52, 4.37, 13.06], [-1.68, 0.17, 13.87], [-4.06, 1.37, 13.87], [-1.83, 2.83, 13.87], [-5.04, 2.91, 14.76], [-2.52, 1.46, 15.35], [-5.89, 4.2, 16.25], [-3.51, 3.0, 16.25], [-5.74, 1.54, 16.25], [-5.04, 0.0, 17.05], [-5.04, 2.91, 17.67], [-6.73, 3.08, 18.47], [-4.06, 4.28, 18.47], [-4.35, 1.37, 18.47], [-2.52, 1.46, 19.36], [-5.04, -0.01, 19.96], [-3.38, 2.73, 20.8], [-1.0, 1.52, 20.86], [-3.25, -0.0, 20.99], [-5.04, 2.91, 21.71], [-2.53, 1.58, 22.22], [-4.19, 1.65, 22.98], [-6.56, 2.8, 22.98], [-4.38, 4.28, 22.98], [-2.59, 4.55, 23.62], [-0.0, -0.0, 6.7], [-5.94, -1.64, 7.04], [-3.5, 5.96, 7.03], [-5.71, 4.42, 7.03], [-0.0, 2.91, 7.86], [-5.05, -2.91, 8.37], [-6.72, -2.78, 9.23], [-1.57, 2.84, 9.23], [-6.85, -0.06, 9.23], [-5.05, 0.0, 10.18], [-0.0, 2.91, 10.72], [-3.36, 5.66, 11.65], [-6.03, 4.45, 11.65], [-5.74, -1.37, 11.65], [-5.04, 5.82, 12.45], [-5.04, 0.0, 13.06], [-4.2, 4.53, 13.87], [-6.58, -3.0, 13.87], [-4.35, -1.54, 13.87], [0.0, 2.91, 14.76], [-5.04, 5.82, 15.35], [-0.84, 4.2, 16.25], [-6.03, -1.37, 16.25], [-0.7, 1.54, 16.25], [-7.57, 4.37, 17.05], [0.0, 2.91, 17.67], [-1.68, 3.08, 18.47], [-6.58, -0.08, 18.47], [-6.87, -2.99, 18.47], [-5.05, -2.91, 19.36], [-0.01, -0.0, 19.96], [-5.86, -1.63, 20.86], [-3.42, 5.92, 20.99], [-5.72, 4.44, 20.8], [-7.57, -1.46, 21.72], [-5.15, 5.75, 22.22], [-6.83, -2.87, 22.94], [-1.6, 2.98, 22.94], [-6.71, -0.11, 22.94], [-4.86, -0.03, 23.62], [-2.53, 4.37, 6.7], [-0.89, 7.1, 7.04], [-6.02, 1.59, 7.03], [-0.66, 4.42, 7.03], [-2.53, -1.46, 7.86], [-0.0, 5.82, 8.37], [-1.67, 5.96, 9.23], [-4.09, -1.53, 9.23], [-1.8, -0.06, 9.23], [-0.0, 0.0, 10.18], [-2.52, -1.46, 10.72], [-5.89, 1.29, 11.65], [-0.98, 4.45, 11.65], [-0.7, 7.36, 11.65], [-7.57, 1.46, 12.45], [0.0, 8.74, 13.06], [-6.73, 0.17, 13.87], [-1.54, 5.74, 13.87], [-6.87, 2.83, 13.87], [-2.52, 7.28, 14.76], [-7.57, 1.46, 15.35], [-3.36, -0.17, 16.25], [-0.98, 7.37, 16.25], [-3.22, 5.91, 16.25], [-2.52, 4.37, 17.05], [-2.52, 7.28, 17.67], [-4.2, -1.29, 18.47], [-1.54, -0.08, 18.47], [-1.83, 5.74, 18.47], [-7.56, 1.45, 19.36], [-2.52, 4.38, 19.96], [-0.9, 7.18, 20.99], [-6.03, 1.56, 20.8], [-0.7, 4.48, 20.86], [-2.52, -1.46, 21.87], [-7.45, 1.4, 22.22], [-1.41, 6.08, 23.35], [-4.12, -1.82, 23.35], [-2.04, 0.11, 23.35], [-0.13, 8.59, 23.62], [-7.2, 0.41, 44.4], [-1.08, 6.03, 44.54], [-1.08, 6.03, 42.5], [-7.2, 0.41, 42.18], [-7.21, 0.42, 40.27], [-1.08, 6.03, 39.27], [-6.85, 2.29, 38.28], [-6.85, 2.29, 36.36], [-1.08, 6.03, 36.06], [-6.85, 2.29, 34.06], [-1.08, 6.03, 34.06], [-1.08, 6.03, 32.06], [-6.85, 2.29, 31.77], [-6.9, 2.29, 29.85], [-1.11, 6.05, 28.84], [-7.3, 0.41, 27.86], [-7.26, 0.43, 25.94], [-1.06, 6.07, 25.38], [-6.12, -2.71, 44.4], [-7.56, -1.46, 44.54], [0.0, 2.91, 42.5], [-6.12, -2.71, 42.18], [-6.13, -2.7, 40.27], [-0.0, 2.91, 39.27], [-5.77, -0.83, 38.28], [-5.77, -0.83, 36.36], [-0.0, 2.91, 36.06], [-5.77, -0.83, 34.06], [-0.0, 2.91, 34.06], [-0.0, 2.91, 32.06], [-5.77, -0.83, 31.77], [-5.77, -0.8, 29.85], [-0.0, 2.91, 28.88], [-6.09, -2.62, 27.86], [-6.09, -2.67, 25.94], [-0.0, 2.91, 25.63], [-3.96, -0.21, 44.4], [-5.4, 1.04, 44.54], [-5.4, 1.04, 42.5], [-3.96, -0.21, 42.18], [-3.96, -0.21, 40.27], [-5.41, 1.04, 39.27], [-3.6, 1.66, 38.28], [-3.6, 1.66, 36.36], [-5.41, 1.04, 36.06], [-3.6, 1.66, 34.06], [-5.41, 1.04, 34.06], [-5.41, 1.04, 32.06], [-3.6, 1.66, 31.77], [-3.58, 1.62, 29.85], [-5.41, 1.02, 28.87], [-3.94, -0.25, 27.78], [-4.03, -0.2, 25.81], [-5.48, 1.1, 25.96], [-5.04, 2.91, 44.4], [-6.48, 4.16, 44.54], [-6.48, 4.16, 42.5], [-5.04, 2.91, 42.18], [-5.05, 2.91, 40.27], [-6.49, 4.16, 39.27], [-4.69, 4.78, 38.28], [-4.68, 4.78, 36.36], [-6.49, 4.16, 36.06], [-4.69, 4.78, 34.06], [-6.49, 4.16, 34.06], [-6.49, 4.16, 32.06], [-4.69, 4.78, 31.77], [-4.66, 4.83, 29.85], [-6.5, 4.18, 28.87], [-5.05, 2.91, 28.03], [-5.05, 2.91, 26.17], [-6.4, 4.19, 25.96], [-2.88, 5.41, 44.4], [-4.32, -2.08, 44.54], [-4.32, -2.08, 42.5], [-2.88, 5.41, 42.18], [-2.88, 5.41, 40.27], [-4.32, -2.08, 39.27], [-2.52, -1.46, 38.28], [-2.52, -1.46, 36.36], [-4.32, -2.08, 36.06], [-2.52, -1.46, 34.06], [-4.33, -2.08, 34.06], [-4.32, -2.08, 32.06], [-2.52, -1.46, 31.77], [-2.52, -1.46, 29.85], [-4.3, -2.07, 28.84], [-2.86, 5.45, 27.78], [-2.86, 5.35, 25.81], [-4.3, -2.12, 25.38], [-0.72, 7.9, 44.4], [-2.16, 0.42, 44.54], [-2.16, 0.41, 42.5], [-0.72, 7.9, 42.18], [-0.72, 7.91, 40.27], [-2.16, 0.42, 39.27], [-0.36, 1.04, 38.28], [-0.36, 1.04, 36.36], [-2.16, 0.42, 36.06], [-0.36, 1.04, 34.06], [-2.16, 0.42, 34.06], [-2.16, 0.42, 32.06], [-0.36, 1.04, 31.77], [-0.33, 1.02, 29.85], [-2.17, 0.38, 28.84], [-0.77, 7.9, 27.78], [-0.68, 7.96, 25.81], [-2.21, 0.42, 25.38], [-1.8, 2.29, 44.4], [-3.24, 3.54, 44.54], [-3.24, 3.53, 42.5], [-1.8, 2.29, 42.18], [-1.8, 2.29, 40.27], [-3.24, 3.54, 39.27], [-1.44, 4.16, 38.28], [-1.44, 4.16, 36.36], [-3.24, 3.54, 36.06], [-1.44, 4.16, 34.06], [-3.24, 3.54, 34.06], [-3.24, 3.54, 32.06], [-1.44, 4.16, 31.77], [-1.47, 4.14, 29.85], [-3.22, 3.54, 28.87], [-1.75, 2.21, 27.86], [-1.79, 2.24, 25.94], [-3.27, 3.45, 25.96]], "largest_force_eV_per_A": 0.017}, "run_times": ["structure search with the learned potential PET-MAD and D3 (246 atoms): 758 s on 16 vCPUs (AMD EPYC).", "r²SCAN+rVV10 potentials and edges of a bulk crystal in our DFT code, 2 runs (10 to 18 atoms): 5 to 10 s each on 16 vCPUs (AMD EPYC).", "HSE06 band edges of a bulk crystal in our DFT code, 2 runs (10 to 18 atoms): 7 to 8 s each on 16 vCPUs (AMD EPYC).", "r²SCAN+rVV10 relaxation of a slab in our DFT code, 5 runs (120 to 246 atoms): 37 to 1,077 s each on 16 vCPUs (AMD EPYC, Intel Xeon).", "r²SCAN+rVV10 single point of a slab in our DFT code, 5 runs (120 to 246 atoms): 55 to 341 s each on 16 vCPUs (AMD EPYC, Intel Xeon)."]}